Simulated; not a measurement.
{"material": "I-42d SiO₂(101) on P6₃/mmc MgMoN₂(0001)", "family": "junctions of semiconductors and insulators", "design": {"substrate": "MgMoN2", "film": "SiO2 I-42d", "fit": 1}, "method": "One abrupt interface between two stoichiometric slabs in vacuum, at 0 K, with the film strained to the substrate. Indices are on the axes of each space group's standard setting. Each crystal was relaxed beforehand in r²SCAN+rVV10 in VASP. The learned potential PET-MAD ranked its faces and endings, and with D3 chose the arrangement, and but for magnetic metals and some other magnets set the film's thinning and inner displacements and each slab's far face, which DFT holds as they are. r²SCAN+rVV10 in our DFT code (PAW, 480 eV, dipole correction) relaxed up to 6 Å on each side of the interface, and the same atoms of each slab alone, for up to three pairs of endings. The values are those of the pair with the highest work of separation less the cost of its two cuts, which is the potential's less what the bare slabs gain in DFT. That pair's bare film is then compared, by its shape, with a table, made once beforehand, of the substrates that this library's calculations relaxed for the same cut of its face. Here the most like of them lies clearly above the lowest in a cell that tiles this one, of those with no more paired anions. So the film is also started from that lowest slab, strained to fit, and relaxed and run in the same way as the search's. It ends 1.24 J/m² lower, so the work of separation, the film's bare levels and the dipole are that film's. The field that carries the film's band edges to the interface in the joined cell is still fitted with the search's own film. Band edges are those of the unstrained bulk crystals in HSE06, plus any spin–orbit shift, lined up by the atoms' potentials in each slab's middle, and followed to the interface along any field there. The spin–orbit shifts of MgMoN₂ are from r²SCAN in VASP.", "check_against_measurements": {"summary": "The valence offsets were compared with published measurements on 103 pairs, whatever face was measured, and the conduction offsets on 40, many of them derived from measured gaps. They were 0.91 and 0.93 eV off (root mean square). Half of the valence offsets were within 0.38 eV, but 19 missed by over 1 eV, and the worst by 3.9 eV. Sorted afterwards, those with a face that is said to be made neutral by a partly filled plane, or with a warning of a field, did no better than predicting no change, and those with a gap of over 6 eV were about 1.2 eV off. The work and the dipole are unchecked. About a fifth of the library was added after this comparison: most of its magnets, ordered alloys and semimetals, every crystal of over 24 atoms, and those with Pr, Nd or a noble gas.", "properties": {"valence offset": {"bar": "missed, with a mean error in a change of 0.92 eV, against a bar of 0.35 and 1.76 for predicting no change", "least_change_taken_as_resolved": "0.95 eV"}, "conduction offset": {"bar": "missed, with a mean error in a change of 0.70 eV, against a bar of 0.35 and 1.42 for predicting no change", "least_change_taken_as_resolved": "0.95 eV"}}}, "known_limit": "Our DFT code often warns that a k-mesh, which is shifted off Γ, lacks the crystal's symmetry. For 107 bulk crystals with that warning, the HSE06 gaps were within 0.1 eV of VASP's. Its effect on the slabs is untested.", "warnings": ["Nothing tests how far the two crystals would react in time, or whether this interface could be grown. Other faces, endings or oxygen contents can give very different values."], "caution": "Some of these results are doubtful; see the notes after them.", "substrate": {"formula": "MgMoN2", "space_group": "P6_3/mmc", "lattice_lengths_A": [2.906, 2.906, 10.504], "face": "(0001)", "cells_in_the_ending": 2, "outer_planes_before_relaxing": "Mg, N₂ at 1.3 Å, Mo₂ at 2.6 Å", "on_the_relaxed_bare_face": "each element's outermost atom lies at a depth of 0.0 Å for Mg, 1.2 Å for N and 2.5 Å for Mo", "hse06_gap_eV": 1.28, "r2scan_rvv10_gap_without_spin_orbit_coupling_eV": 0.87, "spin_orbit_coupling_included": true, "bare_ionisation_energy_eV": 2.96, "bare_electron_affinity_eV": 1.69}, "film": {"formula": "SiO2", "space_group": "I-42d", "lattice_lengths_A": [4.886, 4.886, 7.298], "face": "(101)", "cells_in_the_ending": 2, "outer_planes_before_relaxing": "O, Si₂O₂ at 1.6 Å, O₂ at 2.0 Å, Si₂O₂ at 2.5 Å", "on_the_relaxed_bare_face": "each element's outermost atom lies at a depth of 0.0 Å for O and 1.2 Å for Si", "note": "The lattice lengths are the unstrained crystal's, and the bare levels the strained film's.", "hse06_gap_eV": 7.83, "r2scan_rvv10_gap_without_spin_orbit_coupling_eV": 6.53, "spin_orbit_coupling_included": false, "bare_ionisation_energy_eV": 9.95, "bare_electron_affinity_eV": 2.12}, "fit": "2 cells of SiO₂(101) on 6 of MgMoN₂(0001), with [010] along [1-100], in 43.9 Å² and 180 atoms; the film is strained by +3.0% and −0.7% in the plane and +0.0% along its normal", "values": {"valence_offset_eV": -4.09, "conduction_offset_eV": 2.45, "work_of_separation_J_per_m2": 1.4, "shortest_distance_across_A": 1.96, "interface_dipole_eV": 2.89, "alignment": "straddling (type I), with the lower conduction edge in MgMoN₂ and the higher valence edge in MgMoN₂"}, "standard_errors": {"valence_offset_eV": 0.14, "conduction_offset_eV": 0.14, "interface_dipole_eV": 0.14}, "definitions": {"valence_offset_eV": "The film's valence edge less the substrate's.", "conduction_offset_eV": "The film's conduction edge less the substrate's.", "work_of_separation_J_per_m2": "The energy to part the interface into two relaxed slabs, with the film still strained.", "shortest_distance_across_A": "The shortest distance between an atom of the substrate and one of the film.", "interface_dipole_eV": "How far joining raises the film's levels against the substrate's, from where a common vacuum level puts them.", "standard_errors": "Rough allowances for tied endings, a field in a slab, charge in r²SCAN's bands or a semimetal's gap on the k-mesh. They aren't statistical, and leave out the method's own error."}, "search": ["the learned potential PET-MAD, with D3's dispersion, relaxed 32 placings of 2 pairs of endings, and has a work of separation of 2.97 J/m² for this one, against its own bare slabs", "MgMoN₂(0001) is made neutral by a partly filled outer plane, and ends, before relaxing and in 2 cells of its face, in Mg, N₂ at 1.3 Å, Mo₂ at 2.6 Å", "SiO₂(101) is made neutral by a partly filled outer plane, and ends, before relaxing and in 2 cells of its face, in O, Si₂O₂ at 1.6 Å, O₂ at 2.0 Å, Si₂O₂ at 2.5 Å"], "other_endings": ["with SiO₂ ending in O, O at 0.4 Å, Si₂O at 0.9 Å, O₂ at 2.5 Å, the search's own cells rank 0.96 J/m² behind in the same DFT, and that pair was taken no further"], "bonding": "shortest distance across 1.96 Å (O–Mg, the film's atom first); contacts within 1.17 times their covalent radii and 0.7 Å of both atoms' shortest: O–Mg 4.6 per nm² at 1.96–1.97 Å, Si–Mg 2.3 per nm² at 2.64 Å", "structure": {"cell_A": [[0.0, 5.034, 0.0], [-8.719, 0.0, 0.0], [0.0, 0.0, 61.44]], "symbols": "Mg N N Mo Mo N N Mg Mg N N Mo Mo N N Mg Mg N N Mo Mo N N Mg Mg N N Mo Mo N N Mg Mg N N Mo Mo N N Mg Mg N N Mo Mo N N Mg Mg N N Mo Mo N N Mg Mg N N Mo Mo N N Mg Mg N N Mo Mo N N Mg Mg N N Mo Mo N N Mg Mg N N Mo Mo N N Mg Mg N N Mo Mo N N Mg Mg N N Mo Mo N N Mg Mg N N Mo Mo N N Mg Mg N N Mo Mo N N Mg O Si Si O O O O O O Si Si O O Si Si O O O O O O Si Si O O Si Si O O O O O O Si Si O O Si Si O O O O O O Si Si O O Si Si O O O O O O Si Si O", "substrate_atoms": 120, "positions_from_the_learned_potential_A": [[-5.81, 0.04, 6.93], [-4.36, 4.21, 8.1], [-5.81, 1.66, 8.17], [-4.36, 0.85, 9.41], [-5.81, 3.34, 9.35], [-4.36, 4.18, 10.65], [-5.81, 1.69, 10.69], [-5.81, 5.03, 11.99], [-4.36, 2.52, 11.99], [-4.36, 0.84, 13.33], [-5.81, 3.36, 13.33], [-4.36, 4.19, 14.62], [-5.81, 1.68, 14.62], [-4.36, 0.84, 15.92], [-5.81, 3.36, 15.92], [-5.81, -0.0, 17.25], [-4.36, 2.52, 17.25], [-4.36, 4.19, 18.58], [-5.81, 1.68, 18.58], [-4.36, 0.84, 19.88], [-5.81, 3.36, 19.88], [-4.36, 4.19, 21.17], [-5.81, 1.68, 21.17], [-5.81, -0.0, 22.5], [-4.36, 2.52, 22.5], [-4.36, 0.84, 23.84], [-5.81, 3.36, 23.84], [-4.36, 4.19, 25.13], [-5.81, 1.68, 25.13], [-4.36, 0.84, 26.42], [-5.81, 3.36, 26.42], [-5.81, 0.0, 27.76], [-4.36, 2.52, 27.76], [-4.35, 4.2, 29.06], [-5.81, 1.67, 29.08], [-4.37, 0.82, 30.39], [-5.82, 3.36, 30.34], [-4.36, 4.18, 31.58], [-5.82, 1.69, 31.59], [-4.38, 2.56, 32.87], [-2.9, 0.04, 6.93], [-1.45, 4.21, 8.1], [-2.9, 1.66, 8.17], [-1.45, 0.85, 9.41], [-2.91, 3.34, 9.35], [-1.45, 4.18, 10.65], [-2.91, 1.69, 10.69], [-2.9, 5.03, 11.99], [-1.45, 2.52, 11.99], [-1.45, 0.84, 13.33], [-2.91, 3.36, 13.33], [-1.45, 4.19, 14.62], [-2.91, 1.68, 14.62], [-1.45, 0.84, 15.92], [-2.91, 3.36, 15.92], [-2.91, -0.0, 17.25], [-1.45, 2.52, 17.25], [-1.45, 4.19, 18.58], [-2.91, 1.68, 18.58], [-1.45, 0.84, 19.88], [-2.91, 3.36, 19.88], [-1.45, 4.19, 21.17], [-2.91, 1.68, 21.17], [-2.91, -0.0, 22.5], [-1.45, 2.52, 22.5], [-1.45, 0.84, 23.84], [-2.91, 3.36, 23.84], [-1.45, 4.19, 25.13], [-2.91, 1.68, 25.13], [-1.45, 0.84, 26.42], [-2.91, 3.36, 26.42], [-2.91, 0.0, 27.76], [-1.45, 2.52, 27.76], [-1.46, 4.2, 29.06], [-2.92, 1.68, 29.1], [-1.46, 0.85, 30.35], [-2.9, 3.37, 30.37], [-1.45, 4.22, 31.56], [-2.89, 1.67, 31.68], [-1.45, 0.68, 33.0], [-8.71, 0.04, 6.93], [-7.26, 4.21, 8.1], [-8.72, 1.66, 8.17], [-7.26, 0.85, 9.41], [-8.72, 3.34, 9.35], [-7.26, 4.18, 10.65], [-8.72, 1.69, 10.69], [-8.72, 5.03, 11.99], [-7.26, 2.52, 11.99], [-7.27, 0.84, 13.33], [0.0, 3.36, 13.33], [-7.27, 4.19, 14.62], [-8.72, 1.68, 14.62], [-7.27, 0.84, 15.92], [0.0, 3.36, 15.92], [0.0, 0.0, 17.25], [-7.27, 2.52, 17.25], [-7.27, 4.19, 18.58], [-8.72, 1.68, 18.58], [-7.27, 0.84, 19.88], [0.0, 3.36, 19.88], [-7.27, 4.19, 21.17], [-8.72, 1.68, 21.17], [0.0, 0.0, 22.5], [-7.27, 2.52, 22.5], [-7.27, 0.84, 23.84], [0.0, 3.36, 23.84], [-7.27, 4.19, 25.13], [-8.72, 1.68, 25.13], [-7.27, 0.84, 26.42], [0.0, 3.36, 26.42], [-8.72, 0.0, 27.76], [-7.27, 2.52, 27.76], [-7.28, 4.2, 29.06], [-8.71, 1.68, 29.1], [-7.27, 0.82, 30.4], [-0.01, 3.37, 30.38], [-7.27, 4.18, 31.58], [-0.01, 1.68, 31.68], [-7.25, 2.61, 32.9], [-6.37, 0.47, 54.51], [-2.28, 2.35, 52.44], [-6.62, 5.0, 53.08], [-3.35, 1.26, 52.8], [-7.65, 3.73, 52.84], [-5.24, 4.41, 52.29], [-0.79, 1.94, 52.34], [-2.68, 3.84, 52.19], [-7.08, 1.15, 51.99], [-3.84, 4.99, 51.91], [-7.95, 2.48, 51.91], [-3.63, 0.45, 50.39], [-8.08, 2.97, 50.38], [-8.09, 2.49, 48.84], [-3.73, 5.01, 48.84], [-0.39, 1.24, 48.74], [-4.75, 3.76, 48.74], [-2.29, 4.49, 48.33], [-6.65, 1.98, 48.33], [-8.55, 3.76, 47.94], [-4.19, 1.24, 47.94], [-0.85, 5.01, 47.84], [-5.21, 2.49, 47.84], [-0.94, 0.47, 46.31], [-5.3, 2.99, 46.31], [-5.39, 2.49, 44.78], [-1.03, 5.01, 44.78], [-6.41, 1.24, 44.68], [-2.05, 3.76, 44.68], [-8.31, 4.49, 44.27], [-3.95, 1.98, 44.27], [-5.85, 3.76, 43.88], [-1.49, 1.24, 43.88], [-6.87, 5.01, 43.78], [-2.51, 2.49, 43.78], [-6.96, 0.47, 42.25], [-2.6, 2.99, 42.25], [-2.69, 2.49, 40.72], [-7.05, 5.01, 40.72], [-3.71, 1.24, 40.62], [-8.07, 3.76, 40.62], [-5.61, 4.49, 40.21], [-1.25, 1.98, 40.21], [-3.15, 3.75, 39.82], [-7.51, 1.24, 39.81], [-4.16, 5.0, 39.73], [-8.53, 2.49, 39.72], [-4.18, 0.46, 38.19], [-8.61, 2.98, 38.18], [-8.66, 2.46, 36.66], [-4.22, 4.96, 36.67], [-0.91, 1.17, 36.54], [-5.24, 3.7, 36.6], [-2.8, 4.45, 36.11], [-7.19, 1.96, 36.18], [-0.36, 3.68, 35.66], [-4.7, 1.19, 35.76], [-1.36, 5.0, 35.51], [-5.73, 2.45, 35.71], [-5.79, 2.86, 34.16]], "relaxed_positions_A": [[-5.81, 0.04, 6.93], [-4.36, 4.21, 8.1], [-5.81, 1.66, 8.17], [-4.36, 0.85, 9.41], [-5.81, 3.34, 9.35], [-4.36, 4.18, 10.65], [-5.81, 1.69, 10.69], [-5.81, 5.03, 11.99], [-4.36, 2.52, 11.99], [-4.36, 0.84, 13.33], [-5.81, 3.36, 13.33], [-4.36, 4.19, 14.62], [-5.81, 1.68, 14.62], [-4.36, 0.84, 15.92], [-5.81, 3.36, 15.92], [-5.81, 0.0, 17.25], [-4.36, 2.52, 17.25], [-4.36, 4.19, 18.58], [-5.81, 1.68, 18.58], [-4.36, 0.84, 19.88], [-5.81, 3.36, 19.88], [-4.36, 4.19, 21.17], [-5.81, 1.68, 21.17], [-5.81, 0.0, 22.5], [-4.36, 2.52, 22.5], [-4.36, 0.84, 23.84], [-5.81, 3.36, 23.84], [-4.36, 4.19, 25.13], [-5.81, 1.68, 25.13], [-4.36, 0.84, 26.42], [-5.81, 3.36, 26.42], [-5.81, 0.0, 27.77], [-4.36, 2.51, 27.78], [-4.35, 4.2, 29.08], [-5.81, 1.67, 29.1], [-4.36, 0.82, 30.41], [-5.81, 3.37, 30.36], [-4.35, 4.16, 31.57], [-5.82, 1.68, 31.6], [-4.38, 2.55, 32.85], [-2.9, 0.04, 6.93], [-1.45, 4.21, 8.1], [-2.9, 1.66, 8.17], [-1.45, 0.85, 9.41], [-2.91, 3.34, 9.35], [-1.45, 4.18, 10.65], [-2.91, 1.69, 10.69], [-2.9, 5.03, 11.99], [-1.45, 2.52, 11.99], [-1.45, 0.84, 13.33], [-2.91, 3.36, 13.33], [-1.45, 4.19, 14.62], [-2.91, 1.68, 14.62], [-1.45, 0.84, 15.92], [-2.91, 3.36, 15.92], [-2.91, 0.0, 17.25], [-1.45, 2.52, 17.25], [-1.45, 4.19, 18.58], [-2.91, 1.68, 18.58], [-1.45, 0.84, 19.88], [-2.91, 3.36, 19.88], [-1.45, 4.19, 21.17], [-2.91, 1.68, 21.17], [-2.91, 0.0, 22.5], [-1.45, 2.52, 22.5], [-1.45, 0.84, 23.84], [-2.91, 3.36, 23.84], [-1.45, 4.19, 25.13], [-2.91, 1.68, 25.13], [-1.45, 0.84, 26.42], [-2.91, 3.36, 26.42], [-2.91, 0.0, 27.77], [-1.45, 2.52, 27.78], [-1.45, 4.2, 29.07], [-2.91, 1.68, 29.11], [-1.45, 0.85, 30.36], [-2.89, 3.37, 30.39], [-1.45, 4.21, 31.56], [-2.9, 1.66, 31.68], [-1.44, 0.69, 33.0], [-8.71, 0.04, 6.93], [-7.26, 4.21, 8.1], [-8.72, 1.66, 8.17], [-7.26, 0.85, 9.41], [-8.72, 3.34, 9.35], [-7.26, 4.18, 10.65], [-8.72, 1.69, 10.69], [-8.72, 5.03, 11.99], [-7.26, 2.52, 11.99], [-7.27, 0.84, 13.33], [0.0, 3.36, 13.33], [-7.27, 4.19, 14.62], [-8.72, 1.68, 14.62], [-7.27, 0.84, 15.92], [0.0, 3.36, 15.92], [0.0, 0.0, 17.25], [-7.27, 2.52, 17.25], [-7.27, 4.19, 18.58], [-8.72, 1.68, 18.58], [-7.27, 0.84, 19.88], [0.0, 3.36, 19.88], [-7.27, 4.19, 21.17], [-8.72, 1.68, 21.17], [0.0, 0.0, 22.5], [-7.27, 2.52, 22.5], [-7.27, 0.84, 23.84], [0.0, 3.36, 23.84], [-7.27, 4.19, 25.13], [-8.72, 1.68, 25.13], [-7.27, 0.84, 26.42], [0.0, 3.36, 26.42], [-8.72, 0.0, 27.77], [-7.27, 2.52, 27.78], [-7.27, 4.2, 29.08], [-8.71, 1.68, 29.11], [-7.26, 0.82, 30.41], [-0.02, 3.38, 30.39], [-7.27, 4.17, 31.57], [-0.0, 1.67, 31.68], [-7.25, 2.59, 32.87], [-6.37, 0.44, 54.56], [-2.27, 2.32, 52.49], [-6.61, 4.97, 53.13], [-3.34, 1.23, 52.84], [-7.64, 3.69, 52.89], [-5.23, 4.38, 52.34], [-0.78, 1.91, 52.39], [-2.67, 3.81, 52.24], [-7.07, 1.11, 52.04], [-3.83, 4.95, 51.95], [-7.94, 2.44, 51.96], [-3.62, 0.42, 50.44], [-8.07, 2.94, 50.42], [-8.08, 2.46, 48.88], [-3.72, 4.97, 48.88], [-0.38, 1.21, 48.79], [-4.74, 3.72, 48.79], [-2.28, 4.46, 48.38], [-6.64, 1.94, 48.38], [-8.54, 3.72, 47.98], [-4.18, 1.21, 47.98], [-0.84, 4.97, 47.88], [-5.2, 2.46, 47.88], [-0.93, 0.44, 46.35], [-5.29, 2.96, 46.35], [-5.38, 2.46, 44.82], [-1.02, 4.97, 44.82], [-6.4, 1.21, 44.73], [-2.04, 3.72, 44.73], [-8.3, 4.46, 44.32], [-3.94, 1.94, 44.32], [-5.84, 3.72, 43.92], [-1.48, 1.21, 43.92], [-6.86, 4.97, 43.82], [-2.5, 2.46, 43.82], [-6.95, 0.44, 42.29], [-2.59, 2.96, 42.29], [-2.68, 2.46, 40.76], [-7.04, 4.97, 40.76], [-3.7, 1.21, 40.66], [-8.06, 3.72, 40.66], [-5.6, 4.46, 40.26], [-1.24, 1.94, 40.26], [-3.14, 3.72, 39.88], [-7.5, 1.21, 39.87], [-4.15, 4.97, 39.76], [-8.52, 2.46, 39.75], [-4.17, 0.43, 38.23], [-8.6, 2.96, 38.22], [-8.66, 2.44, 36.69], [-4.23, 4.95, 36.7], [-0.91, 1.15, 36.6], [-5.26, 3.7, 36.64], [-2.81, 4.44, 36.14], [-7.19, 1.94, 36.22], [-0.37, 3.67, 35.73], [-4.71, 1.19, 35.81], [-1.36, 5.0, 35.53], [-5.74, 2.44, 35.73], [-5.8, 2.85, 34.18]], "largest_force_eV_per_A": 0.043}, "notes_on_the_results": {"warnings": ["Alone, the slab of MgMoN₂ has states deep in its gap, as a face that isn't fully reconstructed does. Its bare levels, the dipole and the work may therefore be far from a real surface's, and so may the line-up where the crystals hardly bond.", "The slab of SiO₂ carries a field, by which its levels are put 0.91 eV higher at the interface than in its middle. The values are less sure for that.", "Alone, the slab of SiO₂ has states deep in its gap, as a face that isn't fully reconstructed does. Its bare levels, the dipole and the work may therefore be far from a real surface's, and so may the line-up where the crystals hardly bond.", "The joined cell has next to no gap in r²SCAN, so the offsets depend on how the states there are filled.", "The joined cell has rearranged, moving an atom of Mg in MgMoN₂ by 1.8 Å, and another search could end elsewhere.", "Alone, the slab of MgMoN₂ has rearranged, moving an atom of Mg by 1.8 Å, much as in the joined cell. Its bare levels are that slab's, and the work is measured against it.", "Alone, the slab of SiO₂ has rearranged, moving an atom of Si by 2.0 Å. Its bare levels are that slab's, and the work is measured against it.", "The joined cell is the search's own, and wasn't started again from the lower bare film, so it may not be the lowest. A lower one would have a higher work, and could have another line-up and dipole.", "The comparison with measurements had each search's own bare slabs and joined cell, so it doesn't test a work that is found this way."]}, "run_times": ["structure search with the learned potential PET-MAD and D3 (180 atoms): 852 s on 16 vCPUs (AMD EPYC).", "r²SCAN+rVV10 potentials and edges of a bulk crystal in our DFT code, 2 runs (6 to 8 atoms): 4 to 6 s each on 16 vCPUs (AMD EPYC).", "HSE06 band edges of a bulk crystal in our DFT code, 2 runs (6 to 8 atoms): 5 to 8 s each on 16 vCPUs (AMD EPYC).", "r²SCAN+rVV10 relaxation of a slab in our DFT code, 5 runs (60 to 180 atoms): 104 to 466 s each on 16 vCPUs (AMD EPYC).", "r²SCAN+rVV10 single point of a slab in our DFT code, 5 runs (60 to 180 atoms): 30 to 336 s each on 16 vCPUs (AMD EPYC).", "r²SCAN+rVV10 relaxation of the film that starts from the table's slab in our DFT code (60 atoms): 129 s on 16 vCPUs (Intel Xeon).", "r²SCAN+rVV10 single point of the film that starts from the table's slab in our DFT code (60 atoms): 51 s on 16 vCPUs (Intel Xeon).", "HSE06 band edges of MgMoN₂, at listed points and over the zone, in our DFT code (8 atoms): 10 s on 16 vCPUs (Intel Xeon).", "HSE06 band edges of SiO₂, at listed points and over the zone, in our DFT code (6 atoms): 9 s on 16 vCPUs (AMD EPYC)."]}